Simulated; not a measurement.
{"property": "how strain changes a point defect's energies", "host": "wurtzite GaN", "formula": "GaN", "defect": "Mn on a site of Ga paired with an interstitial N", "symbol": "Mn_Ga–N_i", "method": "Plane-wave PAW DFT, in a supercell of 300 sites with one k-point at Γ, Gaussian smearing of 0.01 eV and no symmetry, at 0 K and without vibrations, dispersion or spin–orbit coupling. Each charge starts from its own lowest site, structure and spin, which a search of many sites, rebonded shapes and random moves had found in r²SCAN and HSE06, without strain and with an older build. HSE06 relaxed the atoms to 0.005 eV/Å without strain, and to 0.01 at each strain of the series. DD-r²SCAN and r²SCAN each moved the atoms again, without strain. Each method has its own lattice and elastic constants, and its cutoff's middle is 510 eV in HSE06, 570 eV in DD-r²SCAN and 570 eV in r²SCAN. DD-r²SCAN is a dielectric-dependent global hybrid on r²SCAN, whose 18.4% of exact exchange is the inverse of r²SCAN's optical permittivity. G₀W₀ gives only the slope of the host's gap, on r²SCAN's orbitals and lattice and among 6×6×2 k-points, and warned that its gap or screening isn't converged. Each relaxed cell was searched for lower electronic states, with an open shell's net spin held. A strained one starts from the unstrained structure and magnetic order, so another form may come lower under strain. Dipoles come from the stress less the perfect supercell's, averaged over the defect's own symmetry. Charged formation energies have Kumagai and Oba's correction, with r²SCAN's static permittivity and its slope in the strain. Their dipoles take the band edge's own slope, in place of the program's estimated offset.", "known_error": "Against measurements, and as a share of their mean size, HSE06 missed the volumes of 12 dopants in Si, Ge, GaAs and diamond by 20% on average, the pressure shifts of 16 levels in Si, Ge, GaAs and InP by 19%, and the traceless dipoles of 6 defects in Si and diamond by 26%, with every clear sign right. Most of those levels' shifts are largely the band's own. No other host was checked, and so no oxide or nitride.", "definitions": "Strain and stress are positive in tension. The conventional cell's a lies along x and its b in the plane of x and y, and tensors are listed as xx, yy, zz, yz, xz and xy. The elastic dipole is minus the formation energy's slope in the strain, with the atoms' chemical potentials fixed. The relaxation volume is that energy's slope in the pressure, where 1 Å³ is 6.24 meV/GPa. It's the crystal's change of volume at a fixed number of sites. An atom's listed neighbours are only its nearest, and may leave out bonds that are over about a tenth longer. A charged defect's values depend on where its electrons go, and have the Fermi level tied to the valence band's top unless they name the conduction band. Where a strain splits either edge, dipoles and slopes take its mean, while the series takes the highest valence state and the lowest conduction one. Under biaxial strain the crystal is a film on the named plane with a free face, and under uniaxial stress a bar along the named direction with free sides, both by linear elasticity. Slopes are for the printed orientation under each equivalent plane or direction. The series takes at each sign the one that lowers the energy most, as if the defect could turn. Each charge is oriented and turned by itself, so the difference of two charges' printed slopes needn't be a level's. The values hold only for the printed form and its copies under the host's symmetry. Any form on an unlike site or along an unlike bond (basal instead of along c, or the reverse) wasn't strained, though it can lie close in energy and have slopes of the other sign.", "notes": ["By the search it can also take the charge +2, at which it wasn't strained."], "host_crystal": {"space_group": "P6_3mc", "a_b_c_Å": {"HSE06": [3.185, 3.185, 5.178], "DD-r²SCAN": [3.171, 3.171, 5.157], "r²SCAN": [3.184, 3.184, 5.184]}, "volume_per_atom_Å3": {"HSE06": 11.37, "DD-r²SCAN": 11.23, "r²SCAN": 11.38}, "bulk_modulus_GPa": {"HSE06": 199, "DD-r²SCAN": 209, "r²SCAN": 196}, "elastic_constants_in_HSE06_GPa": {"C11": 368, "C12": 134, "C13": 96, "C33": 402, "C44": 101, "C66": 117}, "band_gap_eV": {"HSE06": 3.22, "DD-r²SCAN": 3.81, "r²SCAN": 2.37}, "gap_under_pressure_meV_per_GPa": {"HSE06": 38.6, "DD-r²SCAN": 37.6, "r²SCAN": 35.7, "G₀W₀": 46.2}, "dipole_to_add_per_unit_charge_for_the_conduction_band_in_HSE06_eV": [5.9, 5.9, 11.2, 0.0, 0.0, 0.0]}, "states": [{"charge": 1, "net_spin_μB": 2, "structure_in_HSE06": {"point_group_within_0.04_Å": "1", "in_words": "One Mn has 5 N at 1.83 to 2.03 Å, and lies on a site of Ga, which in the perfect crystal has 4 neighbours at a mean 1.95 Å. One N has 1 N at 1.28 Å, 1 Mn at 1.83 Å and 1 Ga at 1.89 Å, and lies 0.76 Å from a site of N, which in the perfect crystal has 4 neighbours at a mean 1.95 Å. One N has 1 N at 1.28 Å, 2 Ga at 1.97 to 2.01 Å and 1 Mn at 2.03 Å, and lies 0.56 Å from a site of N, which in the perfect crystal has 4 neighbours at a mean 1.95 Å. The host's other largest moves are Ga by 0.41 Å. The largest moments, in μB, are 3.03 on Mn, -0.54 on N and -0.28 on N.", "nearest_atoms_Å": ["N 0.17 0.78 0.13", "N 0.80 -0.14 -0.50", "Mn -0.97 -0.63 0.36", "Ga 0.63 2.56 0.53", "N -2.53 0.33 -0.20", "N -0.97 -0.58 2.29", "N -0.95 -2.49 -0.24", "Ga 2.45 -0.74 0.40", "Ga 0.71 0.27 -2.46"]}, "Bader_charges_and_volumes_in_HSE06": "Mn +1.60 e and 8.7 Å³; N -0.65 e and 10.1 Å³; N -0.85 e and 10.7 Å³; the perfect host's Ga +1.69 e and 9.1 Å³; the perfect host's N -1.69 e and 13.7 Å³", "elastic_dipole_eV": {"HSE06": [14.1, 19.2, 6.3, 3.8, -2.8, -1.4], "DD-r²SCAN": [15.0, 20.2, 6.8, 4.0, -2.9, -1.4], "r²SCAN": [14.3, 18.5, 6.3, 3.6, -2.9, -1.3]}, "relaxation_volume_Å3": {"HSE06": 10.6, "DD-r²SCAN": 10.7, "r²SCAN": 10.6}, "relaxation_volume_with_the_Fermi_level_at_the_conduction_band_Å3": {"HSE06": 16.8, "DD-r²SCAN": 16.7, "r²SCAN": 16.3}, "slopes_of_the_formation_energy": {"meV_per_%_of_biaxial_strain": {"(0 0 1)": {"HSE06": -302, "DD-r²SCAN": -319, "r²SCAN": -298}}, "meV_per_%_of_strain_under_uniaxial_stress": {"[1 0 0]": {"HSE06": -69, "DD-r²SCAN": -72, "r²SCAN": -73}, "[1 1 0]": {"HSE06": -103, "DD-r²SCAN": -108, "r²SCAN": -100}, "[0 1 0]": {"HSE06": -136, "DD-r²SCAN": -141, "r²SCAN": -129}}}}, {"charge": 0, "net_spin_μB": 3, "structure_in_HSE06": {"point_group_within_0.04_Å": "m", "in_words": "One Mn has 1 N at 1.77 Å and 4 N at 2.00 to 2.09 Å, and lies on a site of Ga, which in the perfect crystal has 4 neighbours at a mean 1.95 Å. One N has 1 N at 1.30 Å, 2 Ga at 1.94 Å and 1 Mn at 2.09 Å, and lies 0.59 Å from a site of N, which in the perfect crystal has 4 neighbours at a mean 1.95 Å. One N has 1 N at 1.30 Å, 1 Mn at 1.77 Å and 1 Ga at 1.88 Å, and lies 0.74 Å from a site of N, which in the perfect crystal has 4 neighbours at a mean 1.95 Å. The host's other largest moves are Ga by 0.38 Å. The largest moments, in μB, are 3.57 on Mn, -0.50 on N and -0.23 on N.", "nearest_atoms_Å": ["Mn 0.00 0.00 -1.22", "N -0.54 0.31 0.78", "N 0.54 -0.31 0.44", "Ga 1.89 -1.09 1.50", "Ga -0.11 2.07 1.48", "Ga -1.85 -0.94 1.48", "N 1.64 -0.94 -1.88", "N -0.04 1.93 -1.85", "N -1.69 -0.93 -1.85"]}, "Bader_charges_and_volumes_in_HSE06": "Mn +1.50 e and 9.3 Å³; N -0.92 e and 10.6 Å³; N -0.70 e and 10.2 Å³", "elastic_dipole_eV": {"HSE06": [19.3, 13.8, 11.6, 0.1, -0.1, -4.8], "DD-r²SCAN": [20.5, 14.9, 12.4, 0.0, -0.1, -4.9], "r²SCAN": [18.1, 11.9, 10.6, 0.2, -0.3, -5.3]}, "relaxation_volume_Å3": {"HSE06": 12.0, "DD-r²SCAN": 12.2, "r²SCAN": 11.0}, "slopes_of_the_formation_energy": {"meV_per_%_of_biaxial_strain": {"(0 0 1)": {"HSE06": -275, "DD-r²SCAN": -293, "r²SCAN": -250}}, "meV_per_%_of_strain_under_uniaxial_stress": {"[1 0 0], [0 1 0]": {"HSE06": -130, "DD-r²SCAN": -136, "r²SCAN": -125}, "[1 1 0]": {"HSE06": -21, "DD-r²SCAN": -24, "r²SCAN": -3}}}}, {"charge": -1, "net_spin_μB": 4, "structure_in_HSE06": {"point_group_within_0.04_Å": "m", "in_words": "One Mn has 5 N at 1.91 to 2.12 Å, and lies on a site of Ga, which in the perfect crystal has 4 neighbours at a mean 1.95 Å. One N has 1 N at 1.40 Å, 1 Ga at 1.85 Å, 1 Mn at 1.91 Å and 1 Ga at 2.02 Å, and lies 0.76 Å from a site of N, which in the perfect crystal has 4 neighbours at a mean 1.95 Å. A second has the same distances. The largest moments, in μB, are 3.79 on Mn.", "nearest_atoms_Å": ["Mn 0.00 -1.09 0.47", "N -0.70 0.55 -0.23", "N 0.70 0.54 -0.23", "Ga 1.80 1.74 0.66", "Ga -1.80 1.74 0.66", "Ga 0.00 0.71 -2.12", "N 1.68 -2.10 -0.07", "N -1.69 -2.10 -0.07", "N 0.00 -1.07 2.59"]}, "Bader_charges_and_volumes_in_HSE06": "Mn +1.47 e and 9.5 Å³; N -1.05 e and 10.7 Å³; N -1.05 e and 10.7 Å³", "elastic_dipole_eV": {"HSE06": [16.2, 12.7, 13.9, 0.8, 0.0, 0.0], "DD-r²SCAN": [17.1, 13.5, 14.6, 0.7, 0.0, 0.0], "r²SCAN": [15.5, 12.0, 13.3, 0.7, 0.0, 0.0]}, "relaxation_volume_Å3": {"HSE06": 11.5, "DD-r²SCAN": 11.6, "r²SCAN": 11.1}, "relaxation_volume_with_the_Fermi_level_at_the_conduction_band_Å3": {"HSE06": 5.3, "DD-r²SCAN": 5.5, "r²SCAN": 5.4}, "slopes_of_the_formation_energy": {"meV_per_%_of_biaxial_strain": {"(0 0 1)": {"HSE06": -222, "DD-r²SCAN": -236, "r²SCAN": -213}}, "meV_per_%_of_strain_under_uniaxial_stress": {"[1 0 0]": {"HSE06": -99, "DD-r²SCAN": -104, "r²SCAN": -95}, "[1 1 0], [0 1 0]": {"HSE06": -64, "DD-r²SCAN": -67, "r²SCAN": -60}}}}], "levels": [{"transition": "(+1/0)", "above_the_valence_band_eV": {"HSE06": 1.01, "DD-r²SCAN": 1.21, "r²SCAN": 0.69}, "growth_of_its_distance_from_the_valence_band_meV_per_GPa": {"HSE06": 9, "DD-r²SCAN": 9, "r²SCAN": 3}, "growth_of_its_distance_from_the_conduction_band_meV_per_GPa": {"HSE06": 30, "DD-r²SCAN": 28, "r²SCAN": 33}}, {"transition": "(0/-1)", "above_the_valence_band_eV": {"HSE06": 2.38, "DD-r²SCAN": 2.6, "r²SCAN": 2.08}, "growth_of_its_distance_from_the_valence_band_meV_per_GPa": {"HSE06": -3, "DD-r²SCAN": -4, "r²SCAN": 0}, "growth_of_its_distance_from_the_conduction_band_meV_per_GPa": {"HSE06": 42, "DD-r²SCAN": 42, "r²SCAN": 35}}], "agreement_of_the_methods": "Each of the defect's volumes and slopes has 3 methods. Of the 18 that aren't close to zero, they agree on every sign, and their range is a median 8% of the largest size. They agree on the order of the charges' volumes.", "series_in_HSE06": {"hydrostatic_pressure": {"volume_change_%": [-1.5, 0.0, 1.5], "pressure_GPa": [3.09, 0.0, -2.88], "band_gap_eV": [3.341, 3.225, 3.11], "charge_+1": {"change_in_formation_energy_meV": [200, 0, -194], "the_same_at_the_conduction_band_meV": [316, 0, -309], "mean_distance_from_Mn_to_its_5_nearest_N_Å": [1.923, 1.933, 1.943], "mean_distance_from_N_to_its_1_nearest_N_Å": [1.281, 1.281, 1.28]}, "charge_0": {"change_in_formation_energy_meV": [226, 0, -221], "mean_distance_from_Mn_to_its_1_nearest_N_Å": [1.764, 1.775, 1.786], "mean_distance_from_N_to_its_1_nearest_N_Å": [1.301, 1.299, 1.298]}, "charge_-1": {"change_in_formation_energy_meV": [216, 0, -212], "mean_distance_from_Mn_to_its_5_nearest_N_Å": [1.994, 2.004, 2.016], "mean_distance_from_N_to_its_1_nearest_N_Å": [1.404, 1.404, 1.404]}, "(+1/0)_above_the_valence_band_eV": [1.038, 1.011, 0.984], "(0/-1)_above_the_valence_band_eV": [2.368, 2.377, 2.387]}, "biaxial_strain_on_(0 0 1)": {"strain_%": [-2.0, -1.0, 0.0, 1.0, 2.0], "stress_GPa": [-9.77, -4.71, 0.0, 4.37, 8.4], "volume_change_per_unit_strain": 1.52, "band_gap_eV": [3.321, 3.282, 3.225, 3.094, 2.944], "rise_of_the_valence_top_beyond_its_mean_slope_meV": [15, 4, 0, 62, 137], "charge_+1": {"change_in_formation_energy_meV": [596, 301, 0, -243, -475], "the_same_at_the_conduction_band_meV": [692, 358, 0, -374, -756], "mean_distance_from_Mn_to_its_5_nearest_N_Å": [1.913, 1.923, 1.933, 1.944, 1.956], "mean_distance_from_N_to_its_1_nearest_N_Å": [1.281, 1.281, 1.281, 1.28, 1.28]}, "charge_0": {"change_in_formation_energy_meV": [540, 273, 0, -277, -558], "mean_distance_from_Mn_to_its_1_nearest_N_Å": [1.755, 1.765, 1.775, 1.786, 1.798], "mean_distance_from_N_to_its_1_nearest_N_Å": [1.304, 1.302, 1.299, 1.297, 1.295]}, "charge_-1": {"change_in_formation_energy_meV": [438, 221, 0, -281, -569], "mean_distance_from_Mn_to_its_5_nearest_N_Å": [1.986, 1.995, 2.004, 2.015, 2.025], "mean_distance_from_N_to_its_1_nearest_N_Å": [1.398, 1.401, 1.404, 1.407, 1.41]}, "(+1/0)_above_the_valence_band_eV": [0.956, 0.983, 1.011, 0.977, 0.928], "(0/-1)_above_the_valence_band_eV": [2.276, 2.325, 2.377, 2.374, 2.366]}, "uniaxial_stress_along_[1 0 0]_unless_another_is_named": {"strain_%": [-1.0, 0.0, 1.0], "stress_GPa": [-3.15, 0.0, 3.02], "volume_change_per_unit_strain": 0.52, "band_gap_eV": [3.206, 3.225, 3.166], "rise_of_the_valence_top_beyond_its_mean_slope_meV": [39, 0, 36], "charge_+1": {"direction": ["[1 0 0]", null, "[0 1 0]"], "change_in_formation_energy_meV": [105, 0, -103], "the_same_at_the_conduction_band_meV": [86, 0, -162], "mean_distance_from_Mn_to_its_5_nearest_N_Å": [1.93, 1.933, 1.939], "mean_distance_from_N_to_its_1_nearest_N_Å": [1.281, 1.281, 1.279]}, "charge_0": {"direction": ["[1 1 0]", null, "[1 0 0]"], "change_in_formation_energy_meV": [18, 0, -131], "mean_distance_from_Mn_to_its_1_nearest_N_Å": [1.771, 1.775, 1.778], "mean_distance_from_N_to_its_1_nearest_N_Å": [1.301, 1.299, 1.299]}, "charge_-1": {"direction": ["[1 1 0]", null, "[1 0 0]"], "change_in_formation_energy_meV": [25, 0, -134], "mean_distance_from_Mn_to_its_5_nearest_N_Å": [2.002, 2.004, 2.009], "mean_distance_from_N_to_its_1_nearest_N_Å": [1.403, 1.404, 1.405]}, "(+1/0)_above_the_valence_band_eV": [0.924, 1.011, 0.984], "(0/-1)_above_the_valence_band_eV": [2.385, 2.377, 2.374]}}, "run_times": ["HSE06 relaxation and search for lower states of the perfect supercell, in the DFT code (300 atoms): 44 s on one H100.", "HSE06 relaxation and search for lower states, in the DFT code, 3 runs (301 atoms): 52 to 62 s each on one H100.", "HSE06 relaxations and searches for lower states under strain of the perfect supercell, in the DFT code, 5 runs (300 atoms): 83 to 145 s each on one H200.", "HSE06 relaxations and searches for lower states under strain, in the DFT code, 3 runs (301 atoms): 354 to 525 s each on one H100.", "DD-r²SCAN relaxation and search for lower states of the perfect supercell, in the DFT code (300 atoms): 58 s on one H200.", "DD-r²SCAN relaxation and search for lower states, in the DFT code, 3 runs (301 atoms): 74 to 89 s each on one H100.", "r²SCAN relaxation and search for lower states of the perfect supercell, in the DFT code (300 atoms): 103 s on 32 vCPUs (AMD EPYC).", "r²SCAN relaxation and search for lower states, in the DFT code, 3 runs (301 atoms): 220 to 251 s each on 32 vCPUs (AMD EPYC, Intel Xeon)."]}